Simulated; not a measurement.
{"material": "I-4 Ti₃Ge(110) on F-43m ZnTe(110)", "family": "metals on semiconductors and insulators", "design": {"substrate": "ZnTe", "film": "Ti3Ge", "fit": 1}, "method": "One abrupt interface between two stoichiometric slabs in vacuum, at 0 K, with the film strained to the substrate. Indices are on the axes of each space group's standard setting. Each crystal was relaxed beforehand in r²SCAN+rVV10 in VASP. The learned potential PET-MAD ranked its faces and endings, and with D3 chose the arrangement, and but for magnetic metals and some other magnets set the film's thinning and inner displacements and each slab's far face, which DFT holds as they are. r²SCAN+rVV10 in our DFT code (PAW, 480 eV, dipole correction) relaxed up to 6 Å on each side of the interface, and the same atoms of each slab alone, for up to three pairs of endings. The values are those of the pair with the highest work of separation less the cost of its two cuts, which is the potential's less what the bare slabs gain in DFT. Band edges are those of the unstrained bulk crystals in HSE06, plus any spin–orbit shift from r²SCAN in VASP, lined up by the atoms' potentials in each slab's middle, and followed to the interface along any field there.", "check_against_measurements": {"summary": "The barriers were compared with published measurements on 249 pairs, whatever face was measured and with a pair's two barriers related by its measured gap, and were 0.45 eV off for electrons and 0.53 for holes (root mean square), with the largest misses on wide gaps. Their differences between two substrates under one metal beat predicting none, though for electrons only narrowly without the gaps of over 5 eV, but those between two metals on one substrate didn't: they were 0.44 eV off against 0.38, though 70% of those measured at 0.2 eV or more had the right sign. The works were compared with those of 62 pairs, mostly from liquid drops on ceramics or glass and then raised by 28% (the median by which the solid metals' calculated surface energies exceed their liquids' measured surface tensions), and were 0.76 J/m² too high on average, most of all on nitrides, SiC and diamond, and their differences were worse than predicting none (1.04 against 0.54 J/m²). The dipole is unchecked. Where two metals' barriers were calculated to differ by 0.65 eV or more, the measured difference was typically a third of that, so a ranking of metals is the calculation's, and may not hold in real contacts. The 25 electron barriers that were calculated at 0.6 eV or less, with 1.5 eV or more for holes, were 0.5 eV too low on average. About a fifth of the library was added after this comparison: most of its magnets, ordered alloys and semimetals, every crystal of over 24 atoms, and those with Pr, Nd or a noble gas. Eleven electron barriers with those metals, seven of them Cr's, were then 0.77 eV off, or 0.43 without Cr on BN, which was 2.2 eV too low. Three more were stopped unfinished.", "properties": {"electron barrier": {"bar": "missed, with an error in a change of substrate of 0.63 eV, against a bar of 0.40 and 1.31 for predicting no change", "least_change_taken_as_resolved": "0.65 eV"}, "hole barrier": {"bar": "missed, with an error in a change of substrate of 0.80 eV, against a bar of 0.40 and 1.71 for predicting no change", "least_change_taken_as_resolved": "0.8 eV"}}, "failed": {"a barrier's change between two metals on one substrate": "an error of 0.44 eV, against a bar of 0.40 and 0.38 for predicting no change", "work of separation": "an error in a change of 1.04 J/m², against a bar of 0.45 and 0.54 for predicting no change"}}, "known_limit": "Against measurements of liquid metals on crystals with a gap, this method's works of separation did worse than predicting no change. They are those of ideal, clean faces, and can be many times the measured ones, above all on diamond, SiC and nitrides. Our DFT code often warns that a k-mesh, which is shifted off Γ, lacks the crystal's symmetry. For 107 bulk crystals with that warning, the HSE06 gaps were within 0.1 eV of VASP's. Its effect on the slabs is untested.", "warnings": ["Nothing tests how far the two crystals would react in time, or whether this interface could be grown. Other faces, endings or oxygen contents can give very different values."], "caution": "Some of these results are doubtful; see the notes after them.", "substrate": {"formula": "ZnTe", "space_group": "F-43m", "lattice_lengths_A": [6.085, 6.085, 6.085], "face": "(110)", "cells_in_the_ending": 1, "outer_planes_before_relaxing": "ZnTe, ZnTe at 2.2 Å", "on_the_relaxed_bare_face": "each element's outermost atom lies at a depth of 0.0 Å for Te and 0.7 Å for Zn", "hse06_gap_eV": 2.03, "r2scan_rvv10_gap_without_spin_orbit_coupling_eV": 1.83, "spin_orbit_coupling_included": true, "bare_ionisation_energy_eV": 5.37, "bare_electron_affinity_eV": 3.34}, "film": {"formula": "Ti3Ge", "space_group": "I-4", "lattice_lengths_A": [10.184, 10.184, 5.129], "face": "(110)", "cells_in_the_ending": 1, "outer_planes_before_relaxing": "Ti₂, TiGe at 0.5 Å, Ge at 1.1 Å, Ti at 1.5 Å", "on_the_relaxed_bare_face": "each element's outermost atom lies at a depth of 0.0 Å for Ti and 0.2 Å for Ge", "note": "The lattice lengths are the unstrained crystal's, and the bare levels the strained film's.", "bare_work_function_eV": 3.57}, "fit": "3 cells of Ti₃Ge(110) on 4 of ZnTe(110), with [1-11] along [1-1-2], in 104.7 Å² and 168 atoms; the film is strained by −2.4% and −3.1% in the plane and +1.8% along its normal", "values": {"electron_barrier_eV": 1.1, "hole_barrier_eV": 0.93, "work_of_separation_J_per_m2": 1.51, "shortest_distance_across_A": 2.65, "interface_dipole_eV": -0.86}, "standard_errors": {}, "definitions": {"electron_barrier_eV": "The substrate's conduction edge less the Fermi level.", "hole_barrier_eV": "The Fermi level less the substrate's valence edge.", "work_of_separation_J_per_m2": "The energy to part the interface into two relaxed slabs, with the film still strained.", "shortest_distance_across_A": "The shortest distance between an atom of the substrate and one of the film.", "interface_dipole_eV": "How far joining raises the film's levels against the substrate's, from where a common vacuum level puts them."}, "search": ["the learned potential PET-MAD, with D3's dispersion, relaxed 32 placings, and has a work of separation of 1.68 J/m² for this one", "ZnTe ends, before relaxing and in one cell of its face, in ZnTe, ZnTe at 2.2 Å", "Ti₃Ge ends, before relaxing and in one cell of its face, in Ti₂, TiGe at 0.5 Å, Ge at 1.1 Å, Ti at 1.5 Å"], "other_endings": [], "bonding": "shortest distance across 2.65 Å (Ti–Zn, the film's atom first); contacts within 1.17 times their covalent radii and 0.7 Å of both atoms' shortest: Ti–Zn 12.4 per nm² at 2.65–3.09 Å, Ti–Te 10.5 per nm² at 2.70–3.03 Å", "structure": {"cell_A": [[4.303, 6.085, 0.0], [-12.909, 6.085, 0.0], [0.0, 0.0, 46.08]], "symbols": "Zn Te Zn Te Zn Te Zn Te Zn Te Zn Te Zn Te Zn Te Zn Te Zn Te Zn Te Zn Te Zn Te Zn Te Zn Te Zn Te Zn Te Zn Te Zn Te Zn Te Zn Te Zn Te Zn Te Zn Te Zn Te Zn Te Zn Te Zn Te Zn Te Zn Te Zn Te Zn Te Zn Te Zn Te Zn Te Zn Te Ti Ti Ge Ti Ge Ti Ti Ti Ti Ti Ti Ge Ti Ge Ti Ti Ti Ti Ge Ti Ge Ti Ti Ti Ti Ti Ti Ge Ti Ge Ti Ti Ti Ti Ge Ti Ge Ti Ti Ti Ti Ti Ti Ge Ti Ge Ti Ti Ti Ti Ge Ti Ge Ti Ti Ti Ti Ti Ti Ge Ti Ge Ti Ti Ti Ti Ge Ti Ge Ti Ti Ti Ti Ti Ti Ge Ti Ge Ti Ti Ti Ti Ge Ti Ge Ti Ti Ti Ti Ti Ti Ge Ti Ge Ti Ti", "substrate_atoms": 72, "positions_from_the_learned_potential_A": [[-8.61, 5.62, 7.62], [-6.46, 10.49, 6.89], [-6.46, 9.14, 9.15], [-8.61, 7.61, 9.26], [-8.61, 12.16, 11.41], [-6.45, 10.63, 11.36], [-6.45, 9.13, 13.53], [-8.61, 7.61, 13.53], [-8.61, 6.09, 15.68], [-6.45, 10.65, 15.68], [-6.45, 9.13, 17.83], [-8.61, 7.61, 17.83], [-8.62, 6.09, 19.95], [-6.46, 10.66, 20.05], [-6.45, 9.11, 22.18], [-8.61, 7.61, 22.09], [-8.31, 6.13, 24.23], [-6.69, 10.53, 24.65], [-4.31, 5.62, 7.62], [-6.46, 4.4, 6.89], [-6.46, 3.06, 9.15], [-4.31, 7.61, 9.26], [-8.61, 6.07, 11.41], [-6.45, 4.55, 11.36], [-2.15, 9.13, 13.53], [-4.3, 7.61, 13.53], [-4.3, 6.09, 15.68], [-6.45, 4.56, 15.68], [-2.15, 9.13, 17.83], [-4.3, 7.61, 17.83], [-4.33, 6.14, 20.04], [-6.47, 4.6, 19.93], [-2.19, 9.0, 21.88], [-4.32, 7.55, 22.33], [-4.18, 6.32, 24.89], [-6.26, 4.38, 24.06], [-8.61, 11.7, 7.62], [2.15, 4.4, 6.89], [2.15, 3.06, 9.15], [-0.0, 1.53, 9.26], [0.0, 6.07, 11.41], [2.15, 4.55, 11.36], [2.15, 3.04, 13.53], [0.0, 1.52, 13.53], [0.0, 0.0, 15.68], [2.15, 4.56, 15.68], [2.15, 3.04, 17.83], [-0.0, 1.52, 17.83], [-0.01, 0.05, 20.07], [2.19, 4.54, 19.98], [2.11, 3.0, 22.11], [0.04, 1.42, 22.38], [-1.69, 2.05, 25.05], [2.27, 4.66, 24.15], [-0.01, 5.62, 7.62], [-2.15, 4.4, 6.89], [-2.15, 3.06, 9.15], [-0.0, 7.61, 9.26], [-4.3, 6.07, 11.41], [-2.15, 4.55, 11.36], [-2.15, 3.04, 13.53], [-0.0, 7.61, 13.53], [0.0, 6.09, 15.68], [-2.15, 4.56, 15.68], [-2.15, 3.04, 17.83], [-0.0, 7.61, 17.83], [0.06, 6.03, 19.89], [-2.15, 4.64, 19.89], [-1.99, 2.98, 21.87], [0.08, 7.69, 21.91], [0.29, 6.69, 24.31], [-1.84, 4.73, 23.85], [-3.74, 6.44, 39.19], [-5.15, 4.0, 39.02], [-3.35, 2.27, 38.97], [-1.03, 6.8, 38.52], [-2.78, 8.59, 38.31], [-2.55, 4.49, 37.69], [-4.82, 2.66, 36.63], [-4.98, 5.39, 36.59], [-2.8, 6.94, 36.19], [-0.29, 5.88, 36.09], [-2.8, 4.29, 34.98], [-3.64, 1.79, 34.51], [-5.41, 3.6, 33.93], [-3.32, 8.41, 33.96], [-1.43, 6.66, 33.51], [-4.16, 6.09, 33.39], [-2.35, 4.33, 32.01], [-3.79, 1.95, 31.88], [-4.81, 4.31, 31.44], [-2.47, 8.76, 31.47], [-1.34, 6.47, 30.9], [-3.96, 6.48, 30.43], [-6.42, 4.67, 29.22], [-3.53, 3.35, 29.27], [-1.32, 4.85, 28.86], [-1.71, 7.94, 28.86], [-4.19, 6.36, 27.66], [-5.08, 3.85, 27.29], [0.36, 7.69, 26.77], [-1.76, 6.38, 26.78], [-2.69, 8.72, 26.2], [-2.81, 4.13, 26.31], [-6.61, 10.5, 39.19], [-8.02, 8.06, 39.02], [-6.21, 6.32, 38.97], [-8.2, 4.77, 38.52], [-9.95, 6.56, 38.31], [-5.42, 8.55, 37.69], [-7.69, 6.72, 36.63], [-7.85, 9.45, 36.59], [-9.97, 4.91, 36.19], [-7.46, 3.85, 36.09], [-5.67, 8.35, 34.98], [-6.51, 5.85, 34.51], [-8.28, 7.66, 33.93], [-10.49, 6.38, 33.96], [-8.6, 4.63, 33.51], [-7.03, 10.15, 33.39], [-5.22, 8.39, 32.01], [-6.66, 6.01, 31.88], [-7.68, 8.36, 31.44], [-9.64, 6.73, 31.47], [-8.53, 4.46, 30.92], [-6.85, 10.56, 30.41], [-9.15, 8.77, 29.25], [-6.42, 7.43, 29.19], [-4.26, 8.83, 29.03], [-8.88, 6.01, 28.87], [-7.02, 10.39, 27.62], [-7.94, 7.93, 27.11], [-6.7, 5.78, 26.41], [-8.64, 4.34, 27.06], [-9.92, 6.55, 26.28], [-5.54, 8.33, 26.21], [-0.87, 2.39, 39.19], [2.02, 6.03, 39.02], [-9.08, 10.38, 38.97], [1.84, 2.74, 38.52], [0.09, 4.53, 38.31], [-12.59, 6.52, 37.69], [2.35, 4.69, 36.63], [-2.11, 1.34, 36.59], [0.07, 2.88, 36.19], [-10.33, 7.9, 36.09], [0.07, 0.23, 34.98], [-9.37, 9.9, 34.51], [1.76, 5.63, 33.93], [-0.45, 4.35, 33.96], [1.44, 2.6, 33.51], [-1.29, 2.04, 33.39], [-12.39, 6.36, 32.01], [-9.53, 10.07, 31.88], [2.37, 6.33, 31.44], [0.4, 4.7, 31.47], [1.54, 2.42, 30.86], [-1.07, 2.43, 30.42], [0.89, 6.71, 29.32], [3.63, 5.36, 29.23], [-11.43, 6.88, 28.81], [1.14, 3.79, 28.7], [-1.3, 2.23, 27.7], [2.1, 5.84, 27.26], [-9.8, 9.67, 26.55], [1.02, 2.16, 26.53], [0.09, 4.61, 26.08], [-8.6, 12.12, 25.85]], "relaxed_positions_A": [[-8.61, 5.62, 7.62], [-6.46, 10.49, 6.89], [-6.46, 9.14, 9.15], [-8.61, 7.61, 9.26], [-8.61, 12.16, 11.41], [-6.45, 10.63, 11.36], [-6.45, 9.13, 13.53], [-8.61, 7.61, 13.53], [-8.61, 6.09, 15.68], [-6.45, 10.65, 15.68], [-6.45, 9.13, 17.83], [-8.61, 7.61, 17.83], [-8.63, 6.1, 19.98], [-6.46, 10.65, 20.05], [-6.45, 9.06, 22.15], [-8.63, 7.59, 22.14], [-8.4, 6.04, 24.26], [-6.64, 10.56, 24.66], [-4.31, 5.62, 7.62], [-6.46, 4.4, 6.89], [-6.46, 3.06, 9.15], [-4.31, 7.61, 9.26], [-8.61, 6.07, 11.41], [-6.45, 4.55, 11.36], [-2.15, 9.13, 13.53], [-4.3, 7.61, 13.53], [-4.3, 6.09, 15.68], [-6.45, 4.56, 15.68], [-2.15, 9.13, 17.83], [-4.3, 7.61, 17.83], [-4.32, 6.12, 20.05], [-6.48, 4.61, 19.91], [-2.21, 8.98, 21.85], [-4.32, 7.52, 22.33], [-4.17, 6.34, 24.95], [-6.3, 4.37, 24.04], [-8.61, 11.7, 7.62], [2.15, 4.4, 6.89], [2.15, 3.06, 9.15], [-0.0, 1.53, 9.26], [0.0, 6.07, 11.41], [2.15, 4.55, 11.36], [2.15, 3.04, 13.53], [0.0, 1.52, 13.53], [0.0, 0.0, 15.68], [2.15, 4.56, 15.68], [2.15, 3.04, 17.83], [0.0, 1.52, 17.83], [0.0, 0.07, 20.09], [2.2, 4.54, 19.98], [2.11, 3.03, 22.15], [0.05, 1.43, 22.39], [-1.71, 2.04, 25.07], [2.31, 4.74, 24.16], [-0.01, 5.62, 7.62], [-2.15, 4.4, 6.89], [-2.15, 3.06, 9.15], [-0.0, 7.61, 9.26], [-4.3, 6.07, 11.41], [-2.15, 4.55, 11.36], [-2.15, 3.04, 13.53], [0.0, 7.61, 13.53], [0.0, 6.09, 15.68], [-2.15, 4.56, 15.68], [-2.15, 3.04, 17.83], [0.0, 7.61, 17.83], [0.07, 6.02, 19.9], [-2.14, 4.63, 19.88], [-1.98, 2.98, 21.87], [0.08, 7.7, 21.89], [0.3, 6.77, 24.3], [-1.83, 4.74, 23.85], [-3.75, 6.43, 39.21], [-5.16, 3.99, 39.04], [-3.35, 2.25, 39.0], [-1.04, 6.78, 38.55], [-2.79, 8.57, 38.33], [-2.56, 4.48, 37.72], [-4.83, 2.64, 36.65], [-4.99, 5.38, 36.61], [-2.81, 6.92, 36.22], [-0.29, 5.86, 36.11], [-2.81, 4.28, 35.01], [-3.65, 1.78, 34.54], [-5.42, 3.59, 33.96], [-3.33, 8.4, 33.99], [-1.44, 6.64, 33.54], [-4.17, 6.08, 33.42], [-2.36, 4.32, 32.03], [-3.8, 1.94, 31.91], [-4.82, 4.29, 31.46], [-2.48, 8.74, 31.49], [-1.34, 6.46, 30.92], [-3.96, 6.47, 30.45], [-6.45, 4.65, 29.23], [-3.53, 3.34, 29.3], [-1.34, 4.84, 28.89], [-1.71, 7.96, 28.88], [-4.2, 6.4, 27.66], [-5.05, 3.88, 27.28], [0.38, 7.69, 26.8], [-1.76, 6.39, 26.79], [-2.67, 8.74, 26.18], [-2.77, 4.14, 26.32], [-6.61, 10.49, 39.21], [-8.03, 8.04, 39.04], [-6.22, 6.31, 39.0], [-8.21, 4.75, 38.55], [-9.96, 6.55, 38.33], [-5.43, 8.54, 37.72], [-7.7, 6.7, 36.65], [-7.86, 9.44, 36.61], [-9.98, 4.89, 36.22], [-7.47, 3.83, 36.11], [-5.68, 8.33, 35.01], [-6.51, 5.83, 34.54], [-8.29, 7.65, 33.96], [-10.5, 6.37, 33.99], [-8.61, 4.61, 33.54], [-7.04, 10.14, 33.42], [-5.23, 8.38, 32.03], [-6.67, 6.0, 31.91], [-7.68, 8.35, 31.46], [-9.65, 6.71, 31.49], [-8.54, 4.45, 30.94], [-6.87, 10.56, 30.42], [-9.17, 8.76, 29.27], [-6.44, 7.42, 29.24], [-4.27, 8.8, 29.08], [-8.86, 6.02, 28.88], [-7.02, 10.4, 27.67], [-7.92, 7.94, 27.13], [-6.72, 5.76, 26.42], [-8.66, 4.32, 27.09], [-9.93, 6.6, 26.35], [-5.57, 8.36, 26.21], [-0.88, 2.37, 39.21], [2.01, 6.01, 39.04], [-9.09, 10.37, 39.0], [1.83, 2.73, 38.55], [0.08, 4.52, 38.33], [-12.6, 6.51, 37.72], [2.34, 4.67, 36.65], [-2.12, 1.32, 36.61], [0.06, 2.86, 36.22], [-10.34, 7.89, 36.11], [0.06, 0.22, 35.01], [-9.38, 9.89, 34.54], [1.75, 5.62, 33.96], [-0.46, 4.34, 33.99], [1.43, 2.59, 33.54], [-1.3, 2.02, 33.42], [-12.4, 6.35, 32.03], [-9.54, 10.05, 31.91], [2.36, 6.32, 31.46], [0.39, 4.68, 31.49], [1.54, 2.41, 30.88], [-1.09, 2.42, 30.43], [0.86, 6.69, 29.33], [3.62, 5.35, 29.27], [-11.43, 6.9, 28.79], [1.13, 3.8, 28.73], [-1.3, 2.21, 27.73], [2.11, 5.84, 27.26], [-9.81, 9.67, 26.56], [0.99, 2.2, 26.5], [0.06, 4.66, 26.09], [-8.57, 12.1, 25.92]], "largest_force_eV_per_A": 0.03}, "notes_on_the_results": {"warnings": ["The joined cell has rearranged, moving an atom of Zn in ZnTe by 2.8 Å, and another search could end elsewhere."]}, "run_times": ["structure search with the learned potential PET-MAD and D3 (168 atoms): 405 s on 16 vCPUs (AMD EPYC).", "r²SCAN+rVV10 potentials and edges of a bulk crystal in our DFT code (2 atoms): 4 s on 16 vCPUs (AMD EPYC).", "HSE06 band edges of a bulk crystal in our DFT code (2 atoms): 26 s on 16 vCPUs (Intel Xeon).", "r²SCAN+rVV10 relaxation of a slab in our DFT code, 3 runs (72 to 168 atoms): 55 to 684 s each on 16 vCPUs (Intel Xeon).", "r²SCAN+rVV10 single point of a slab in our DFT code, 3 runs (72 to 168 atoms): 128 to 592 s each on 16 vCPUs (Intel Xeon)."]}